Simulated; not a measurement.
{"formula": "CuTa4S8", "space_group": "P-1", "property": "Bader charges", "method": {"name": "r²SCAN+rVV10, with Bader's analysis of the density", "program": "our DFT code", "known_error": "In our tests on over 100 crystals, our DFT code's and VASP's mean charges of an element differed by 0.01 e in the median, and by about 0.3 e at most, in perchlorates, where our DFT code's match a calculation with all the electrons."}, "notes": ["Sites are numbered by element in the order of the structure's list, and are given only where an element's atoms differ by 0.05 e or more.", "A Bader charge is not an oxidation state: in a salt it's usually smaller, and in an alloy it also counts how the atoms share the space.", "Our own script averages the atoms' charges, and gives any maximum of the density on a bond between two like atoms of a non-metal or metalloid to those atoms.", "Electrons between the atoms, as in an electride, count as an atom's unless the density has a maximum there.", "The values leave out spin–orbit coupling."], "values": {"mean_charges_e": {"Cu": 0.57, "Ta": 1.79, "S": -0.96}, "charges_of_unlike_sites_e": {"S1": -0.93, "S2": -0.93, "S3": -1.0, "S4": -1.01, "S5": -1.0, "S6": -1.0, "S7": -0.93, "S8": -0.93}, "mean_basin_volumes_Å3": {"Cu": 13.4, "Ta": 12.8, "S": 22.0}}, "structure": {"cell": {"a": 5.771, "b": 6.672, "c": 12.645, "alpha": 97.56, "beta": 94.48, "gamma": 90}, "sites": [["Cu", "2i", 0.1706, 0.2591, 0.0362], ["Ta", "2i", 0.216, 0.3146, 0.2589], ["Ta", "2i", 0.2173, 0.8149, 0.2597], ["Ta", "2i", 0.3, 0.4394, 0.7408], ["Ta", "2i", 0.2999, 0.9312, 0.7409], ["S", "2i", 0.0999, 0.655, 0.6191], ["S", "2i", 0.1038, 0.1555, 0.6216], ["S", "2i", 0.1434, 0.2155, 0.8621], ["S", "2i", 0.1502, 0.7165, 0.8662], ["S", "2i", 0.3553, 0.027, 0.1309], ["S", "2i", 0.3553, 0.5384, 0.1309], ["S", "2i", 0.3944, 0.0963, 0.3837], ["S", "2i", 0.3944, 0.5951, 0.3836]], "relaxed_in": "r²SCAN+rVV10", "starting_structure": "a guess, made by putting other elements into another crystal's structure, and relaxing or resizing it with learned potentials"}, "ground_state": {"method": "r²SCAN+rVV10", "program": "our DFT code", "energy_above_hull_meV_per_atom": 0, "magnetic_order": "none"}, "run_times": {"this_property": ["Our DFT code, r²SCAN+rVV10 single point with Bader charges (26 atoms, 216 k-points): 51 s on 16 vCPUs (AMD EPYC)."]}}